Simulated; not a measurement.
{"material": "Fm-3m Ni(111) on R-3m Bi₂Te₃(0001)", "family": "metals on semiconductors and insulators", "design": {"substrate": "Bi2Te3", "film": "Ni", "fit": 1}, "method": "One abrupt interface between two stoichiometric slabs in vacuum, at 0 K, with the film strained to the substrate. Indices are on the axes of each space group's standard setting. Each crystal was relaxed beforehand in r²SCAN+rVV10 in VASP. The learned potential PET-MAD ranked its faces and endings, and with D3 chose the arrangement, and but for magnetic metals and some other magnets set the film's thinning and inner displacements and each slab's far face, which DFT holds as they are. r²SCAN+rVV10 in our DFT code (PAW, 480 eV, dipole correction) relaxed up to 6 Å on each side of the interface, and the same atoms of each slab alone, for up to three pairs of endings. The values are those of the pair with the highest work of separation less the cost of its two cuts, which is the potential's less what the bare slabs gain in DFT. Band edges are those of the unstrained bulk crystals in HSE06, plus any spin–orbit shift, lined up by the atoms' potentials in each slab's middle, and followed to the interface along any field there. The spin–orbit shifts of Bi₂Te₃ are HSE06's own, on that build. They're how far the whole zone's edges move, against the mean potential, when the coupling is turned on.", "check_against_measurements": {"summary": "The barriers were compared with published measurements on 249 pairs, whatever face was measured and with a pair's two barriers related by its measured gap, and were 0.45 eV off for electrons and 0.53 for holes (root mean square), with the largest misses on wide gaps. Their differences between two substrates under one metal beat predicting none, though for electrons only narrowly without the gaps of over 5 eV, but those between two metals on one substrate didn't: they were 0.44 eV off against 0.38, though 70% of those measured at 0.2 eV or more had the right sign. The works were compared with those of 62 pairs, mostly from liquid drops on ceramics or glass and then raised by 28% (the median by which the solid metals' calculated surface energies exceed their liquids' measured surface tensions), and were 0.76 J/m² too high on average, most of all on nitrides, SiC and diamond, and their differences were worse than predicting none (1.04 against 0.54 J/m²). The dipole is unchecked. Where two metals' barriers were calculated to differ by 0.65 eV or more, the measured difference was typically a third of that, so a ranking of metals is the calculation's, and may not hold in real contacts. The 25 electron barriers that were calculated at 0.6 eV or less, with 1.5 eV or more for holes, were 0.5 eV too low on average. About a fifth of the library was added after this comparison: most of its magnets, ordered alloys and semimetals, every crystal of over 24 atoms, and those with Pr, Nd or a noble gas. Eleven electron barriers with those metals, seven of them Cr's, were then 0.77 eV off, or 0.43 without Cr on BN, which was 2.2 eV too low. Three more were stopped unfinished.", "properties": {"electron barrier": {"bar": "missed, with an error in a change of substrate of 0.63 eV, against a bar of 0.40 and 1.31 for predicting no change", "least_change_taken_as_resolved": "0.65 eV"}, "hole barrier": {"bar": "missed, with an error in a change of substrate of 0.80 eV, against a bar of 0.40 and 1.71 for predicting no change", "least_change_taken_as_resolved": "0.8 eV"}}, "failed": {"a barrier's change between two metals on one substrate": "an error of 0.44 eV, against a bar of 0.40 and 0.38 for predicting no change", "work of separation": "an error in a change of 1.04 J/m², against a bar of 0.45 and 0.54 for predicting no change"}}, "known_limit": "Against measurements of liquid metals on crystals with a gap, this method's works of separation did worse than predicting no change. They are those of ideal, clean faces, and can be many times the measured ones, above all on diamond, SiC and nitrides. Our DFT code often warns that a k-mesh, which is shifted off Γ, lacks the crystal's symmetry. For 107 bulk crystals with that warning, the HSE06 gaps were within 0.1 eV of VASP's. Its effect on the slabs is untested.", "warnings": ["Nothing tests how far the two crystals would react in time, or whether this interface could be grown. Other faces, endings or oxygen contents can give very different values."], "caution": "Some of these results are doubtful; see the notes after them.", "substrate": {"formula": "Bi2Te3", "space_group": "R-3m", "lattice_lengths_A": [4.393, 4.393, 31.582], "face": "(0001)", "cells_in_the_ending": 1, "outer_planes_before_relaxing": "Te, Bi at 1.7 Å", "on_the_relaxed_bare_face": "each element's outermost atom lies at a depth of 0.0 Å for Te and 1.7 Å for Bi", "hse06_gap_eV": 0.08, "r2scan_rvv10_gap_without_spin_orbit_coupling_eV": 0.72, "spin_orbit_coupling_included": true, "bare_ionisation_energy_eV": 5.29, "bare_electron_affinity_eV": 5.21}, "film": {"formula": "Ni", "space_group": "Fm-3m", "lattice_lengths_A": [3.469, 3.469, 3.469], "face": "(111)", "cells_in_the_ending": 1, "outer_planes_before_relaxing": "Ni, Ni at 2.0 Å", "note": "The lattice lengths are the unstrained crystal's, and the bare levels the strained film's.", "bare_work_function_eV": 4.82}, "fit": "3 cells of Ni(111) on 1 of Bi₂Te₃(0001), with [11-2] along [1-210], in 16.7 Å² and 33 atoms; the film is strained by +3.4% and +3.4% in the plane and −3.7% along its normal", "values": {"electron_barrier_eV": null, "hole_barrier_eV": null, "work_of_separation_J_per_m2": 1.43, "shortest_distance_across_A": 2.56, "interface_dipole_eV": null}, "standard_errors": {"electron_barrier_eV": null, "hole_barrier_eV": null, "interface_dipole_eV": null}, "definitions": {"electron_barrier_eV": "The substrate's conduction edge less the Fermi level.", "hole_barrier_eV": "The Fermi level less the substrate's valence edge.", "work_of_separation_J_per_m2": "The energy to part the interface into two relaxed slabs, with the film still strained.", "shortest_distance_across_A": "The shortest distance between an atom of the substrate and one of the film.", "interface_dipole_eV": "How far joining raises the film's levels against the substrate's, from where a common vacuum level puts them.", "standard_errors": "Rough allowances for tied endings, a field in a slab, charge in r²SCAN's bands or a semimetal's gap on the k-mesh. They aren't statistical, and leave out the method's own error."}, "search": ["the learned potential PET-MAD, with D3's dispersion, relaxed 32 placings, and has a work of separation of 1.83 J/m² for this one", "Bi₂Te₃ ends, before relaxing and in one cell of its face, in Te, Bi at 1.7 Å", "in the search, ferromagnetic Ni kept its bulk's structure throughout"], "other_endings": [], "bonding": "shortest distance across 2.56 Å (Ni–Te, the film's atom first); contacts within 1.17 times their covalent radii and 0.7 Å of both atoms' shortest: Ni–Te 17.9 per nm² at 2.56–2.57 Å", "structure": {"cell_A": [[4.393, 0.0, 0.0], [-2.197, 3.805, 0.0], [0.0, 0.0, 53.76]], "symbols": "Te Bi Te Bi Te Te Bi Te Bi Te Te Bi Te Bi Te Ni Ni Ni Ni Ni Ni Ni Ni Ni Ni Ni Ni Ni Ni Ni Ni Ni Ni", "substrate_atoms": 15, "positions_from_the_learned_potential_A": [[0.01, 0.0, 6.7], [2.2, 1.27, 8.41], [0.0, 2.54, 10.47], [0.0, 0.0, 12.51], [2.2, 1.27, 14.23], [0.0, 2.54, 17.24], [2.2, 3.8, 18.96], [2.2, 1.27, 21.0], [0.0, 2.54, 23.04], [2.2, 3.8, 24.75], [2.2, 1.27, 27.77], [-0.0, 2.54, 29.49], [2.19, 3.8, 31.58], [2.19, 1.26, 33.53], [-0.01, 2.54, 35.36], [1.46, 2.54, 47.06], [2.19, 1.27, 45.13], [-1.47, 2.54, 43.2], [1.46, 2.54, 41.28], [2.19, 1.27, 39.35], [-1.47, 2.54, 37.42], [1.46, 0.01, 47.06], [-0.0, 2.54, 45.13], [2.93, 0.01, 43.2], [1.46, 0.01, 41.28], [-0.0, 2.54, 39.35], [2.93, 0.01, 37.42], [-0.73, 1.27, 47.06], [-0.0, 0.01, 45.13], [0.73, 1.27, 43.2], [-0.73, 1.27, 41.28], [-0.0, 0.01, 39.35], [0.73, 1.27, 37.42]], "relaxed_positions_A": [[0.01, 0.0, 6.7], [2.2, 1.27, 8.41], [0.0, 2.54, 10.47], [0.0, 0.0, 12.51], [2.2, 1.27, 14.23], [0.0, 2.54, 17.24], [2.2, 3.8, 18.96], [2.2, 1.27, 21.0], [0.0, 2.54, 23.04], [2.2, 3.8, 24.75], [2.2, 1.27, 27.77], [0.0, 2.54, 29.49], [2.19, 3.8, 31.54], [2.19, 1.27, 33.5], [-0.01, 2.54, 35.33], [1.47, 2.55, 47.14], [2.2, 1.29, 45.21], [-1.46, 2.55, 43.28], [1.46, 2.55, 41.31], [2.19, 1.27, 39.35], [-1.48, 2.54, 37.42], [1.47, 0.02, 47.14], [0.0, 2.55, 45.21], [2.93, 0.02, 43.28], [1.46, 0.01, 41.31], [-0.0, 2.54, 39.37], [2.94, 0.01, 37.42], [-0.73, 1.29, 47.14], [0.0, 0.02, 45.21], [0.74, 1.29, 43.28], [-0.73, 1.28, 41.31], [-0.0, 0.0, 39.36], [0.73, 1.25, 37.42]], "largest_force_eV_per_A": 0.02}, "notes_on_the_results": {"warnings": ["Spin–orbit coupling may close or invert Bi₂Te₃'s gap, so its edges may be out by a few tenths of an eV.", "The Fermi level has reached r²SCAN's own conduction band, whose carriers hold it back, so the barriers are less sure. The edges are read just behind the relaxed atoms.", "The comparison with measurements had no search of the whole zone, and took every spin–orbit shift from r²SCAN, so it doesn't test how the edges of Bi₂Te₃ are found here."], "why_null": "Values of electron_barrier_eV, hole_barrier_eV and interface_dipole_eV that aren't known to be sound are left out."}, "run_times": ["structure search with the learned potential PET-MAD and D3 (33 atoms): 77 s on 16 vCPUs (AMD EPYC).", "r²SCAN+rVV10 potentials and edges of a bulk crystal in our DFT code (5 atoms): 7 s on 16 vCPUs (AMD EPYC).", "HSE06 band edges of a bulk crystal in our DFT code (5 atoms): 10 s on 16 vCPUs (AMD EPYC).", "r²SCAN+rVV10 relaxation of a slab in our DFT code, 3 runs (15 to 33 atoms): 26 to 191 s each on 16 vCPUs (AMD EPYC, Intel Xeon).", "r²SCAN+rVV10 single point of a slab in our DFT code, 3 runs (15 to 33 atoms): 15 to 231 s each on 16 vCPUs (AMD EPYC, Intel Xeon).", "HSE06 band edges of Bi₂Te₃, at listed points and over the zone, in our DFT code (5 atoms): 14 s on 16 vCPUs (AMD EPYC).", "HSE06 band edges of Bi₂Te₃ over the zone, without and with spin–orbit coupling, each started from r²SCAN, in our DFT code (5 atoms): 174 s on 16 vCPUs (Intel Xeon)."]}